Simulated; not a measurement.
{"film": "amorphous In–Ga–Mg oxide (In:Ga:Mg = 1:1:1)", "defect": "an oxygen vacancy", "series": "Oxygen vacancies in amorphous In–Ga–Mg oxide (In:Ga:Mg = 1:1:1), from site to site", "method": "Plane-wave PAW DFT in our DFT code, at the one k-point (¼, ¼, ¼) and at the film's own fixed lattice. r²SCAN found the structures, with the middle of a smooth cutoff at 330 eV in the searches and then at 540 eV. HSE06, DD-PBE0 and HISS are single points at those structures, at 510 eV. DD-PBE0 has 1/ε∞ = 0.3 of exact exchange, by the film's calculated ε∞, and HISS is a double range-separated hybrid. An even number of electrons was relaxed without spin, and then tested for a lower magnetic state in r²SCAN, but in the hybrids only at saddles with a narrow gap. \"HSE06, relaxed\" is no single point, but has each structure converged again in HSE06. At each charge DFT relaxed starting structures about the site, and for a full shell that stayed there a learned potential proposed more. The lowest form at the site was taken, which needn't be the lowest in the cell. Where hops were searched, it then settled, step by step, into any lower minimum that it reaches with its electrons kept, either over less than 0.2 eV or, if that minimum is no hop away, by a way no higher than its lowest hop. Values are for the settled form unless they say otherwise. A vacancy lies at that O site of the perfect film which is left over when all O are matched to those by the least movement, so it can move while trapped electrons stay on some of the same metals. An ionised one often settles at another site, and its main level then includes that move. Annealing, which wasn't done, would let an ionised one find lower sites and the glass close up further about it, and so raise its levels. Where no other start held two electrons, some moved metals or an O by 1 to 3 Å to make room for them, and how fast such a form arises is unknown. A hop moves an O or H by over 1.5 Å to another site, or changes what an H is bonded to. It keeps any trapped electrons at every minimum and saddle on its way, and in r²SCAN has a barrier back of at least 0.15 eV. Its barrier is r²SCAN's highest saddle over the start, with no zero-point energy or correction for images. Where it has several, those within 0.1 eV of that one were tested too, and some lower ones, as where its prefactor is large. Its rate adds the waiting time over any of them that lengthens the wait by a quarter or more in some method. An untested one may still be the slowest. A rate is along that one way, and counts no time in any minimum but the start. A hop's end may fall further. A single hop may be undone, so these aren't the activation energies of diffusion. Climbing-image nudged elastic bands (NEBs) ran towards the likeliest neighbouring minima. A saddle was sought at each hump, and any that converged was relaxed down both sides, until saddles, or NEBs with no hump, joined the two ends, or a few rounds had run. The lowest hops found are given, with each sort of end in turn. Rates are from harmonic transition-state theory with quantum modes and no thermal expansion, times Skodje and Truhlar's tunnelling factor for a parabolic barrier. A prefactor is one saddle's rate divided by exp(−barrier/kT), so it includes the zero-point energy, which the barrier leaves out. Every method's rate has r²SCAN's prefactor, in which any other mode within 15 cm⁻¹ of zero counts as 15. The modes are the whole cell's, at the lower cutoff. Structures and charges are r²SCAN's. A metal counts as bonded to O and to H within 2.65 and 2.45 Å for In, 2.35 and 2.2 Å for Ga and 2.65 and 2.45 Å for Mg. A bond to O is broken or made if it passes that by 0.15 Å on both sides. Coordinates are in Å from the O, the vacant site, the H or the middle of two H.", "film's_making": "The film is modelled by 6 cubic and periodic cells of 154 atoms, with no surface and no hydrogen of their own. They're fully oxidised (In at +3, Ga at +3, Mg at +2), so no cation dopes them, and they have no carriers. A learned potential cooled each from a melt, at 30 K/ps from 1,900 to 700 K, at no pressure. Its cations began mixed at random, and cells so small can't show whether they would separate. r²SCAN relaxed the cells to zero pressure, though a cube keeps a shear stress, mostly of 1 to 2 GPa, and aged them: it put a vacancy (neutral, and +2) or a proton at each O, or a hydride beside each metal atom, relaxed, undid that and relaxed again, and kept forms that were over 0.04 eV lower with no O–O or metal–metal bond. A wider search can still find lower ones. A sputtered or ALD film isn't made so, and its structure may differ.", "known_errors": "A random sample of defects was repeated, across some tens of amorphous oxides of In or Sn with various other cations. At the same structures, 55 r²SCAN barriers differed in VASP by 0.04 eV (root mean square; 5% of their mean). Against the RPA at the same structures, 227 barriers differed by 14% of their mean in r²SCAN, 8% in HSE06, 7% in DD-PBE0 and 18% in HISS (root mean squares). On average r²SCAN's were 7% lower, and HISS's 7% higher. The following tests are of the same methods in amorphous In–Ga–Zn oxides, and not in this film. At 34 sites r²SCAN's search was repeated with twice the effort and another seed. Of their 50 lowest barriers, 37 stayed within 0.05 eV. The rest moved by a median of 24%, and three several-fold, mostly as the defect began in another form. At the full cutoff and with opposite finite differences, 12 hops' r²SCAN prefactors moved by 0.08 of a decade (root mean square; 20%), but the harmonic approximation itself wasn't tested. Converged again in cells eight times as large, in r²SCAN at the lower cutoff, 61 barriers moved by 0.10 eV (root mean square; 12% of their mean), and most where the defect rearranges the film widely. Nine more had saddles whose filled level lay over r²SCAN's conduction edge or within 0.3 eV of it, and at least four of those ionised. Even with their electrons kept at the defect, the nine fell by 25% on average (17% in HSE06 at those structures), and two by over 75%. ", "lab_check": "Nothing that this method gives for defects in this film has been checked against measurements. Against six measured amorphous oxides with Sn or Mg, HSE06's gaps were on average 31% too narrow, and HISS's and DD-PBE0's 12 and 15% off (root mean squares). What follows is of the same method in oxides of In, Ga and Zn alone. We found no measured barrier or rate that is known to be this defect's, so these values are unchecked. Models of films' anneals and transistors' drift that were built on like calculations have missed their tests against measurements.", "cell": {"atoms": "In22 Ga22 Mg22 O88", "side_Å": 12.43, "film's_density_g/cm³": 5.2}, "site": "cell 1, site 110 (In3Ga), an O that was chosen at random, apart from its cell's others, but its defect then led to a lower form of the cell, in which it needn't be a typical one", "charges": [{"charge": "+2", "start": {"vacant_O_site_in_the_perfect_film": {"its_metals_(and_how_many_O_each_has)": "Ga at 1.84 Å (4 O), In at 2.10 Å (5 O), In at 2.39 Å (6 O), In at 2.40 Å (6 O)", "Bader_charge_e": -1.31, "electron's_potential_energy_over_the_mean_at_O_eV": -0.14}}, "search": "12 relaxations at neighbouring places, 16 NEBs and 15 saddles", "hops": [{"hop": "the vacancy moves", "saddles_on_the_way": 1, "film's_change": {"furthest_move": "O by 2.16 Å", "move_over_0.5_Å": "2 O, 2 Ga and 1 In", "bonds_broken": "2 In–O and 2 Ga–O", "bonds_made": "2 In–O and 2 Ga–O"}, "saddle": {"its_unstable_mode_moves_most": "O", "moving_O's_metals": "Ga at 1.86 Å (4 O), In at 2.11 Å (6 O), In at 2.16 Å (6 O)", "atoms_within_3.5_Å_of_the_moving_O_xyz": "O 0.00 0.00 0.00; Ga 0.16 -1.86 0.07; In 0.54 1.81 -0.94; In -0.41 0.34 2.10; Ga -2.43 0.85 -0.10; O -0.40 2.32 1.14; O -0.46 -1.83 1.85; O -0.17 -2.00 -1.74; O -2.59 0.24 1.55; O -1.91 2.23 -1.03; O 0.21 1.41 -2.97; O 2.66 1.77 -0.94; In -0.95 -0.36 -3.20", "imaginary_wavenumber_cm⁻¹": 126}, "end": {"metals_about_the_emptied_site": "In2Ga"}, "end_over_the_start_eV": {"r²SCAN": -0.38, "HSE06": -0.32, "DD-PBE0": -0.27, "HISS": -0.25}, "barrier_eV": {"r²SCAN": 0.4, "HSE06": 0.49, "DD-PBE0": 0.54, "HISS": 0.62, "HSE06, relaxed": 0.49}, "barrier's_range_across_methods": {"eV": 0.21, "percent_of_their_mean": 42}, "zero-point_change_eV": -0.07, "rates": {"100 °C": {"prefactor_THz": 180.0, "log10_of_the_rate_per_second": {"r²SCAN": 8.8, "HSE06": 7.6, "DD-PBE0": 6.9, "HISS": 5.9, "HSE06, relaxed": 7.6}, "range_in_decades": 2.9}, "250 °C": {"prefactor_THz": 140.0, "log10_of_the_rate_per_second": {"r²SCAN": 10.3, "HSE06": 9.4, "DD-PBE0": 8.9, "HISS": 8.2, "HSE06, relaxed": 9.4}, "range_in_decades": 2.0}, "400 °C": {"prefactor_THz": 130.0, "log10_of_the_rate_per_second": {"r²SCAN": 11.1, "HSE06": 10.4, "DD-PBE0": 10.1, "HISS": 9.5, "HSE06, relaxed": 10.4}, "range_in_decades": 1.6}}, "notes": ["At the end, relaxing in HSE06 led to another structure, with a move of 1.1 Å, so that has no value."]}, {"hop": "the vacancy moves", "saddles_on_the_way": 1, "film's_change": {"furthest_move": "O by 2.84 Å", "move_over_0.5_Å": "3 O, 2 Ga, 1 In and 1 Mg", "bonds_broken": "2 In–O and 5 Ga–O", "bonds_made": "1 In–O, 3 Ga–O and 1 Mg–O"}, "saddle": {"its_unstable_mode_moves_most": "O", "moving_O's_metals": "In at 1.97 Å (5 O), In at 2.01 Å (5 O)", "atoms_within_3.5_Å_of_the_moving_O_xyz": "O 0.00 0.00 0.00; In -0.14 0.46 -1.91; In -1.20 -0.92 1.32; O 0.09 0.33 2.61; O 1.99 0.56 -1.92; O -1.82 -1.46 -1.63; O 2.71 -0.47 1.31; In 3.03 -0.88 -0.62; O -1.48 2.76 0.84; In 2.04 1.29 2.21; Ga -1.00 1.91 2.47; Ga -1.95 2.55 -0.97; O 1.78 2.77 0.72; Ga -3.20 -0.46 -0.96; O -0.54 2.62 -2.13; O -3.27 -0.59 0.83; O -1.49 -2.95 0.88", "imaginary_wavenumber_cm⁻¹": 108}, "end": {"metals_about_the_emptied_site": "In2Ga2"}, "end_over_the_start_eV": {"r²SCAN": -0.97, "HSE06": -1.12, "DD-PBE0": -1.16, "HISS": -1.36, "HSE06, relaxed": -1.14}, "barrier_eV": {"r²SCAN": 0.71, "HSE06": 0.65, "DD-PBE0": 0.65, "HISS": 0.61, "HSE06, relaxed": 0.64}, "barrier's_range_across_methods": {"eV": 0.1, "percent_of_their_mean": 15}, "zero-point_change_eV": 0.01, "rates": {"100 °C": {"prefactor_THz": 8.1, "log10_of_the_rate_per_second": {"r²SCAN": 3.4, "HSE06": 4.1, "DD-PBE0": 4.2, "HISS": 4.7, "HSE06, relaxed": 4.3}, "range_in_decades": 1.3}, "250 °C": {"prefactor_THz": 9.4, "log10_of_the_rate_per_second": {"r²SCAN": 6.2, "HSE06": 6.7, "DD-PBE0": 6.7, "HISS": 7.1, "HSE06, relaxed": 6.8}, "range_in_decades": 0.9}, "400 °C": {"prefactor_THz": 10.0, "log10_of_the_rate_per_second": {"r²SCAN": 7.7, "HSE06": 8.1, "DD-PBE0": 8.1, "HISS": 8.4, "HSE06, relaxed": 8.2}, "range_in_decades": 0.7}}}, {"hop": "the vacancy moves", "saddles_on_the_way": 1, "film's_change": {"furthest_move": "O by 2.65 Å", "move_over_0.5_Å": "4 O, 1 Mg and 1 Ga", "bonds_broken": "3 In–O, 2 Ga–O and 2 Mg–O", "bonds_made": "2 In–O, 1 Ga–O and 1 Mg–O"}, "saddle": {"its_unstable_mode_moves_most": "O", "moving_O's_metals": "Ga at 1.74 Å (3 O), Mg at 1.96 Å (5 O)", "atoms_within_3.5_Å_of_the_moving_O_xyz": "O 0.00 0.00 0.00; Ga -0.52 -0.62 1.54; Mg 0.35 -1.17 -1.53; O -2.01 1.54 0.60; In -1.94 1.13 -1.51; O -0.42 0.23 -2.71; O 0.12 -2.29 1.84; O 1.26 -2.67 -0.60; In -0.49 3.07 0.48; O -0.74 2.88 -1.61; O -1.39 -0.33 3.09; O 1.59 3.03 0.55", "imaginary_wavenumber_cm⁻¹": 88}, "end": {"metals_about_the_emptied_site": "In2GaMg"}, "end_over_the_start_eV": {"r²SCAN": -0.68, "HSE06": -0.7, "DD-PBE0": -0.65, "HISS": -0.64, "HSE06, relaxed": -0.71}, "barrier_eV": {"r²SCAN": 0.99, "HSE06": 1.02, "DD-PBE0": 1.07, "HISS": 1.1, "HSE06, relaxed": 1.02}, "barrier's_range_across_methods": {"eV": 0.11, "percent_of_their_mean": 10}, "zero-point_change_eV": -0.05, "rates": {"100 °C": {"prefactor_THz": 460.0, "log10_of_the_rate_per_second": {"r²SCAN": 1.2, "HSE06": 0.9, "DD-PBE0": 0.3, "HISS": -0.2, "HSE06, relaxed": 0.9}, "range_in_decades": 1.4}, "250 °C": {"prefactor_THz": 410.0, "log10_of_the_rate_per_second": {"r²SCAN": 5.0, "HSE06": 4.8, "DD-PBE0": 4.3, "HISS": 4.0, "HSE06, relaxed": 4.8}, "range_in_decades": 1.0}, "400 °C": {"prefactor_THz": 390.0, "log10_of_the_rate_per_second": {"r²SCAN": 7.1, "HSE06": 7.0, "DD-PBE0": 6.6, "HISS": 6.4, "HSE06, relaxed": 7.0}, "range_in_decades": 0.8}}}]}, {"charge": "0", "start": {"vacant_O_site_in_the_perfect_film": {"its_metals_(and_how_many_O_each_has)": "Ga at 1.84 Å (4 O), In at 2.10 Å (5 O), In at 2.39 Å (6 O), In at 2.40 Å (6 O)", "Bader_charge_e": -1.31, "electron's_potential_energy_over_the_mean_at_O_eV": -0.14}, "trapped_electrons": {"of_the_highest_filled_level": "Ga with 3 O has 19% (and gains 0.58 e), In with 4 O has 18% (and gains 0.60 e)", "closest_of_those_metals": "Ga–In at 2.72 Å, against 3.49 in the perfect film"}}, "search": "13 relaxations at neighbouring places, 16 NEBs and 19 saddles", "ionising": "It can give electrons to the conduction band. In r²SCAN the lowest such way found has its top 1.43 eV over the start. That is only an upper bound, and has no rate, since the band lies well over its true edge at this k-point. That way is lower than any hop that was found at this charge, so in r²SCAN it would probably ionise first.", "hops": [{"hop": "the vacancy moves", "saddles_on_the_way": 4, "at_the_highest": "a rearrangement on the way", "film's_change": {"furthest_move": "O by 2.78 Å", "move_over_0.5_Å": "4 O, 1 Mg, 2 In and 2 Ga", "bonds_broken": "4 In–O, 2 Ga–O and 3 Mg–O", "bonds_made": "1 In–O, 3 Ga–O and 2 Mg–O"}, "saddle": {"its_unstable_mode_moves_most": "O", "moving_O's_metals": "Mg at 2.03 Å (4 O), Ga at 2.08 Å (6 O), In at 2.19 Å (4 O), Ga at 2.28 Å (4 O)", "atoms_within_3.5_Å_of_the_moving_O_xyz": "O 0.00 0.00 0.00; Mg -0.96 -0.05 -1.79; Ga 0.02 -2.07 0.15; In -0.20 1.83 1.19; Ga -2.14 0.06 0.76; O -1.58 -1.66 1.25; O -0.57 -2.03 -1.65; O 2.72 0.00 0.89; O -2.71 -0.13 -0.95; O 1.75 -0.34 -2.31; Ga 1.79 -0.92 2.16; Ga 2.80 -0.79 -0.83; O 0.46 0.05 3.00; O 1.97 -2.45 -0.68; O 0.95 -2.49 1.81", "imaginary_wavenumber_cm⁻¹": 67}, "end": {"trapped_electrons": {"of_the_highest_filled_level": "In with 3 O has 18% (and gains 0.66 e), In with 5 O has 13% (and gains 0.41 e)", "closest_of_those_metals": "In–In at 2.95 Å, against 4.13 in the perfect film"}, "metals_about_the_emptied_site": "In3Ga"}, "end_over_the_start_eV": {"r²SCAN": 1.29, "HSE06": 1.32, "DD-PBE0": 1.4, "HISS": 1.59}, "barrier_eV": {"r²SCAN": 1.5, "HSE06": 1.56, "DD-PBE0": 1.64, "HISS": 1.84, "HSE06, relaxed": 1.56}, "barrier's_range_across_methods": {"eV": 0.34, "percent_of_their_mean": 21}, "zero-point_change_eV": -0.07, "rates": {"100 °C": {"prefactor_THz": 450.0, "log10_of_the_rate_per_second": {"r²SCAN": -5.6, "HSE06": -6.4, "DD-PBE0": -7.5, "HISS": -10.2, "HSE06, relaxed": -6.4}, "range_in_decades": 4.6}, "250 °C": {"prefactor_THz": 360.0, "log10_of_the_rate_per_second": {"r²SCAN": 0.1, "HSE06": -0.4, "DD-PBE0": -1.2, "HISS": -3.2, "HSE06, relaxed": -0.4}, "range_in_decades": 3.3}, "400 °C": {"prefactor_THz": 320.0, "log10_of_the_rate_per_second": {"r²SCAN": 3.3, "HSE06": 2.9, "DD-PBE0": 2.2, "HISS": 0.7, "HSE06, relaxed": 2.9}, "range_in_decades": 2.6}}, "notes": ["At the end, relaxing in HSE06 led to another structure, with a move of 0.6 Å, so that has no value."]}], "notes": ["The search went on past any minimum in which its electrons stayed on the same two metals, or in the same lone pair of a Sn, Sb or Ge, and counted that as its own site."]}], "note_on_the_runs": "A run of rough relaxations has up to four, with the time of all and the steps of the longest.", "run_times": ["rough r²SCAN relaxations of a search, in our DFT code, 14 runs (153 atoms): 84 to 1,092 s each on 4 vCPUs (AMD EPYC, Intel Xeon).", "rough r²SCAN bands, with their saddles and descents, in our DFT code, 99 runs (153 atoms): 165 to 3,383 s each on 4 vCPUs (AMD EPYC, Intel Xeon).", "r²SCAN saddle search and single point, in our DFT code, 5 runs (153 atoms): 150 to 318 s each on 8 vCPUs (AMD EPYC, Intel Xeon).", "single points in HSE06, DD-PBE0, HISS, with the search for lower states, in our DFT code, 4 runs (153 atoms): 643 to 1,599 s each on 16 vCPUs (AMD EPYC, Intel Xeon).", "HSE06 saddle search and single point, in our DFT code, 4 runs (153 atoms): 27 to 28 s each on one H100.", "r²SCAN relaxation and single point, in our DFT code, 4 runs (153 atoms): 138 to 443 s each on 8 vCPUs (AMD EPYC, Intel Xeon).", "single points in HSE06, DD-PBE0, HISS, with the search for lower states, in our DFT code, 4 runs (153 atoms): 36 to 42 s each on one H100.", "HSE06 relaxation and single point, in our DFT code, 4 runs (153 atoms): 22 to 35 s each on one H100.", "the whole cell's rough r²SCAN force constants, by finite differences, in our DFT code, 7 runs (153 atoms): 161 to 234 s each on one H100.", "single points in r²SCAN, HSE06, DD-PBE0, HISS, with the search for lower states, in our DFT code, 2 runs (153 atoms): 45 to 55 s each on one H100."]}